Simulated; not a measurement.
{"formula": "KCmNb6Cl18", "space_group": "R3", "property": "orbital make-up of the electronic states", "method": {"name": "r²SCAN+rVV10, with Löwdin's projections of the states", "program": "our DFT code", "known_error": "In our tests on 61 crystals, our DFT code and VASP agreed within 0.05 eV on a centre and 1 point on a share nine times in ten, but another choice of orbitals often changes a share by 10 to 60% of itself, and typically moves a centre by 0.1 eV, or by 0.3 for an early metal's d and 0.7 for a metal's p."}, "notes": ["Our DFT code projects the states on free atoms' orbitals, made orthogonal by Löwdin's method, and our own script averages over energy, so counts and shares are approximate.", "A shell's centre is the mean energy of the middle 80% of its filled states, over all its element's atoms, and its marks are the means around their 10% and 90% points. Its count includes its share of the bonds, so a formally empty shell has one too.", "Energies are from the valence-band top, and states are counted down to −12 eV, or −17 for K 3p, Cm 6d, Nb 4d and Cl 3p. A shell may have gaps between its marks, so its centre is a mean and needn't be a level. Weight in a distant band can pull a mark far out, and the centre too.", "In reality the 5f states of Cm are much changed by spin–orbit coupling and by correlation, which are left out, so their figures are only a rough guide.", "The shares of the highest filled and the lowest empty state are means over any states that are degenerate with them. Those within 0.3 eV can differ, since a flatter band nearby can outweigh that state.", "The rest of the states lies in shells that aren't named, such as most elements' outer s, or in no orbital, as between the atoms. Most metals' empty p shells aren't projected on, so their neighbours' counts and shares take in part of that weight.", "The d shell of Cm is wide enough to take in part of the neighbours' states, so its weight in the filled states can be too high.", "The remaining notes are on the crystal's structure and ground state.", "Nearly all the compounds of Cm from which the hull is built are copies of like elements' compounds, so a missing competing phase is likelier than usual.", "The gap of a halide in r²SCAN+rVV10 is typically 25 to 35% too narrow, by our tests.", "r²SCAN+rVV10 can choose the wrong magnetic order, or give one to a crystal that really has none."], "caution": "The crystal's structure or ground state is in some doubt; see the notes after the results.", "values": {"filled_shells": {"K 3p": {"electrons_per_atom": 6.0, "centre_eV": -14.25, "lower_mark_eV": -14.3, "upper_mark_eV": -14.2}, "Cm 6d": {"electrons_per_atom": 1.6, "centre_eV": null, "lower_mark_eV": null, "upper_mark_eV": -3.1}, "Cm 5f": {"electrons_per_atom": 7.1, "centre_eV": -3.46, "lower_mark_eV": -4.2, "upper_mark_eV": -2.6}, "Nb 4d": {"electrons_per_atom": 3.8, "centre_eV": -3.2, "lower_mark_eV": null, "upper_mark_eV": -0.9}, "Cl 3p": {"electrons_per_atom": 5.3, "centre_eV": -4.4, "lower_mark_eV": -6.0, "upper_mark_eV": -2.8}}, "shares_within_0.3_eV_of_the_valence_band_top_percent": {"Nb 4d": 61, "Cl 3p": 33, "the rest": 6}, "shares_within_0.3_eV_of_the_conduction_band_bottom_percent": {"Nb 4d": 81, "Cl 3p": 15, "the rest": 3}, "shares_of_the_highest_filled_state_percent": {"Nb 4d": 61, "Cl 3p": 34, "the rest": 5}, "shares_of_the_lowest_empty_state_percent": {"Nb 4d": 79, "Cl 3p": 15, "the rest": 6}, "other_spins_edge_below_the_valence_band_top_eV": 0.0, "other_spins_edge_above_the_conduction_band_bottom_eV": 0.0, "top_and_bottom_have_opposite_spins": false}, "structure": {"cell": {"a": 9.261, "c": 25.539}, "sites": [["K", "3a", 0, 0, 0.0003], ["Cm", "3a", 0, 0, 0.2775], ["Nb", "9b", 0.0364, 0.1967, 0.8253], ["Nb", "9b", 0.1742, 0.7044, 0.3993], ["Cl", "9b", 0.0371, 0.2562, 0.2183], ["Cl", "9b", 0.0441, 0.2321, 0.6688], ["Cl", "9b", 0.0593, 0.2456, 0.446], ["Cl", "9b", 0.1157, 0.7078, 0.0063], ["Cl", "9b", 0.147, 0.725, 0.7784], ["Cl", "9b", 0.145, 0.7101, 0.5558]], "relaxed_in": "r²SCAN+rVV10", "starting_structure": "a guess, made by putting other elements into another crystal's structure, with its cell estimated from like compounds, by learned potentials and a fit to DFT's volumes"}, "ground_state": {"method": "r²SCAN+rVV10", "program": "our DFT code", "energy_above_hull_meV_per_atom": 0, "magnetic_order": "ferromagnetic", "kind_of_order_is_decided_in_this_method": false}, "notes_on_the_results": {"notes": ["Part of Cm 6d lies far down, among the s bands, which pull its lower mark down to −16.0 eV, and can pull its centre too, which comes out at −6.41 eV, so neither is given as a value.", "Part of Nb 4d lies far down, among the s bands, which pull its lower mark down to −8.0 eV, so that isn't given as a value.", "The highest energy at which K 3p holds most of the states is −14.23 eV, and the next band begins 7.60 eV above that.", "The remaining notes are on the crystal's structure and ground state.", "The magnetic order is undecided, since the lowest states are too close to rank with confidence. The spins lie 9.3 Å or more apart and hardly couple, so they would be paramagnetic at all but the lowest temperatures."]}, "run_times": {"this_property": ["Our DFT code, r²SCAN+rVV10 single point with density of states (26 atoms, 4×4×4 k-mesh, 8×8×8 k-mesh for the density of states, spin-polarised): 7.0 min on 16 vCPUs (Intel Xeon)."]}}